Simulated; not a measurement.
{"formula": "Ti5Ga2As2", "space_group": "Cmce", "property": "Bader charges", "method": {"name": "r²SCAN, with Bader's analysis of the density", "program": "our DFT code", "known_error": "In our tests on over 100 crystals, our DFT code's and VASP's mean charges of an element differed by 0.01 e in the median, and by about 0.3 e at most, in perchlorates, where our DFT code's match a calculation with all the electrons."}, "notes": ["Sites are numbered by element in the order of the structure's list, and are given only where an element's atoms differ by 0.05 e or more.", "A Bader charge is not an oxidation state: in a salt it's usually smaller, and in an alloy it also counts how the atoms share the space.", "Our own script averages the atoms' charges, and gives any maximum of the density on a bond between two like atoms of a non-metal or metalloid to those atoms.", "Electrons between the atoms, as in an electride, count as an atom's unless the density has a maximum there."], "caution": "The crystal's structure or ground state is in some doubt; see the notes after the results.", "structure": {"cell": {"a": 12.805, "b": 6.817, "c": 6.752}, "sites": [["Ti", "4a", 0, 0, 0], ["Ti", "16g", 0.1381, 0.1674, 0.3322], ["Ga", "8f", 0, 0.1319, 0.6298], ["As", "8d", 0.2022, 0, 0]], "relaxed_in": "r²SCAN", "starting_structure": "a guess, made by putting other elements into a known structure and scaling its cell"}, "values": {"mean_charges_e": {"Ti": 1.25, "Ga": -1.45, "As": -1.66}, "charges_of_unlike_sites_e": {"Ti1": 1.16, "Ti2": 1.27}, "mean_basin_volumes_Å3": {"Ti": 11.4, "Ga": 20.8, "As": 24.5}}, "ground_state": {"method": "r²SCAN", "program": "our DFT code", "energy_above_hull_meV_per_atom": 8, "magnetic_order": "antiferromagnetic", "kind_of_order_is_decided_in_this_method": false}, "notes_on_the_results": {"notes": ["The remaining notes are on the crystal's structure and ground state.", "The magnetic order is undecided, since the lowest states are too close to rank with confidence. DFT often gives a metal weak moments that the real one lacks, so this one's may not be real."]}, "run_times": {"this_property": ["Our DFT code, r²SCAN single point with Bader charges (18 atoms, 336 k-points, spin-polarised): 2.6 min on 16 vCPUs (Intel Xeon)."]}}